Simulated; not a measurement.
{"formula": "Ca2GaTaO6", "space_group": "P2_1/c", "property": "phonon spectrum", "method": {"name": "harmonic phonons by finite displacements in r²SCAN", "program": "The DFT code for the forces and phonopy 4.13 for the interpolation, with our own scripts for the force constants and sums", "known_error": "In our tests of r²SCAN on insulators without moments, the highest optical frequency at Γ, without any longitudinal shift, was typically 1.3% from the measured one (91 crystals) and the entropy at 298 K 1.2% (62), with nine in ten within about 6 and 4%, but one soft polar mode was 30% too low."}, "notes": ["The force constants are from frozen waves at 8 distinct wavevectors, on a superlattice that is at least 10 Å across.", "The LO–TO splitting is from Born charges and ε∞ found by perturbation theory with r²SCAN.", "The sums over the modes are given whether or not the crystal survives to each temperature, and leave out anharmonicity and thermal expansion.", "An instability between the calculated wavevectors could be missed, as could a weak one to a uniform strain.", "The Debye temperature is that of a Debye spectrum with the same mean frequency, and can lie far from the usual one, which rests on the sound waves.", "The dispersion's lines are in the reciprocal axes of the conventional cell, and run from Γ up to the wave that doubles the primitive cell. A point with * is interpolated, which is least sure for the lowest branches, and can make a real mode imaginary. At ζ = 0 the longitudinal modes have their shift for that direction.", "Wavevectors q are in the reciprocal axes of the conventional cell.", "The values leave out spin–orbit coupling.", "The remaining notes are on the crystal's structure and ground state.", "In a wide-gap oxide of Ti, V, Nb, Ta, Mo or W, the gap in r²SCAN is typically 0 to 15% below the measured edge of absorption, by our tests."], "values": {"has_imaginary_modes": false, "highest_frequency_cm-1": 827, "optical_frequencies_at_gamma_cm-1": [98, 107, 142, 149, 154, 155, 171, 172, 176, 187, 199, 200, 201, 204, 213, 215, 224, 229, 237, 238, 247, 256, 256, 262, 276, 281, 288, 294, 295, 314, 324, 331, 334, 339, 345, 358, 364, 386, 418, 422, 457, 460, 467, 472, 492, 558, 559, 565, 577, 590, 596, 597, 604, 611, 755, 800, 827], "frequencies_at_zone_boundary_cm-1": {"q = (0, 0, 1/2)": [76, 76, 81, 81, 139, 139, 144, 144, 165, 165, 177, 177, 189, 189, 200, 200, 212, 212, 218, 218, 234, 234, 238, 238, 264, 264, 277, 277, 286, 286, 307, 307, 321, 321, 334, 334, 352, 352, 355, 355, 439, 439, 446, 446, 473, 473, 479, 479, 559, 559, 578, 578, 585, 585, 606, 606, 755, 755, 817, 817], "q = (1/2, 1/2, 1/2)": [87, 87, 98, 98, 137, 137, 146, 146, 146, 146, 152, 152, 171, 171, 188, 188, 206, 206, 218, 218, 239, 239, 266, 266, 271, 271, 291, 291, 292, 292, 310, 310, 329, 329, 367, 367, 371, 371, 399, 399, 401, 401, 412, 412, 474, 474, 494, 494, 565, 565, 585, 585, 592, 592, 601, 601, 750, 750, 802, 802], "q = (1/2, 0, 0)": [87, 95, 99, 116, 125, 131, 133, 134, 141, 159, 161, 177, 190, 196, 209, 211, 211, 222, 231, 232, 238, 238, 241, 244, 245, 257, 270, 276, 283, 290, 308, 314, 321, 324, 326, 337, 367, 375, 375, 386, 391, 400, 426, 436, 466, 482, 504, 508, 512, 513, 515, 526, 619, 627, 630, 642, 765, 768, 813, 814], "q = (0, 1/2, 1/2)": [93, 93, 104, 104, 123, 123, 127, 127, 149, 149, 176, 176, 200, 200, 218, 218, 220, 220, 228, 228, 240, 240, 265, 265, 269, 269, 280, 280, 286, 286, 289, 289, 319, 319, 328, 328, 370, 370, 392, 392, 408, 408, 431, 431, 464, 464, 498, 498, 509, 509, 519, 519, 631, 631, 635, 635, 767, 767, 812, 812], "q = (0, 1/2, 0)": [97, 97, 106, 106, 121, 121, 142, 142, 162, 162, 172, 172, 187, 187, 191, 191, 203, 203, 241, 241, 247, 247, 251, 251, 263, 263, 284, 284, 297, 297, 311, 311, 327, 327, 339, 339, 347, 347, 385, 385, 418, 418, 432, 432, 468, 468, 487, 487, 519, 519, 572, 572, 598, 598, 633, 633, 761, 761, 810, 810], "q = (1/2, 0, 1/2)": [97, 97, 101, 101, 124, 124, 141, 141, 156, 156, 166, 166, 187, 187, 206, 206, 215, 215, 218, 218, 241, 241, 253, 253, 260, 260, 264, 264, 295, 295, 313, 313, 326, 326, 337, 337, 349, 349, 387, 387, 408, 408, 427, 427, 480, 480, 496, 496, 511, 511, 574, 574, 602, 602, 626, 626, 760, 760, 812, 812], "q = (1/2, 1/2, 0)": [108, 108, 111, 111, 119, 119, 142, 142, 146, 146, 157, 157, 174, 174, 182, 182, 221, 221, 231, 231, 234, 234, 245, 245, 282, 282, 287, 287, 306, 306, 319, 319, 347, 347, 356, 356, 363, 363, 387, 387, 404, 404, 411, 411, 480, 480, 485, 485, 532, 532, 586, 586, 593, 593, 618, 618, 761, 761, 802, 802]}, "dispersion_cm-1": {"(ζ, 0, 0)": {"ζ = 0": [0, 0, 0, 98, 108, 142, 149, 154, 155, 171, 172, 180, 187, 199, 200, 201, 205, 213, 215, 224, 237, 238, 247, 256, 257, 260, 275, 275, 288, 292, 294, 306, 314, 328, 331, 334, 339, 358, 360, 386, 418, 422, 457, 460, 467, 472, 492, 501, 558, 559, 565, 577, 590, 596, 597, 605, 753, 755, 800, 827], "ζ = 1/4*": [70, 73, 95, 108, 122, 128, 148, 155, 157, 166, 167, 172, 181, 192, 196, 196, 205, 208, 219, 225, 231, 236, 255, 264, 268, 269, 275, 278, 283, 288, 306, 308, 314, 319, 326, 337, 357, 360, 361, 384, 410, 420, 437, 445, 475, 479, 489, 508, 521, 528, 543, 560, 609, 612, 612, 620, 760, 765, 804, 822], "ζ = 1/2": [87, 95, 99, 116, 125, 131, 133, 134, 141, 159, 161, 177, 190, 196, 209, 211, 211, 222, 231, 232, 238, 238, 241, 244, 245, 257, 270, 276, 283, 290, 308, 314, 321, 324, 326, 337, 367, 375, 375, 386, 391, 400, 426, 436, 466, 482, 504, 508, 512, 513, 515, 526, 619, 627, 630, 642, 765, 768, 813, 814]}, "(0, ζ, 0)": {"ζ = 0": [0, 0, 0, 99, 107, 142, 151, 154, 155, 172, 172, 176, 187, 199, 200, 201, 204, 214, 223, 224, 229, 237, 239, 247, 256, 262, 272, 281, 285, 288, 295, 313, 324, 331, 333, 339, 345, 358, 364, 386, 411, 422, 457, 457, 460, 467, 492, 492, 558, 559, 565, 577, 596, 597, 604, 611, 748, 755, 800, 827], "ζ = 1/4*": [55, 63, 98, 108, 109, 130, 143, 149, 163, 166, 174, 176, 180, 182, 197, 200, 207, 210, 224, 230, 235, 242, 250, 253, 260, 272, 274, 282, 292, 294, 304, 311, 327, 333, 337, 337, 349, 350, 361, 400, 401, 418, 447, 455, 462, 465, 489, 491, 531, 537, 566, 576, 596, 603, 623, 624, 752, 761, 800, 824], "ζ = 1/2": [97, 97, 106, 106, 121, 121, 142, 142, 162, 162, 172, 172, 187, 187, 191, 191, 203, 203, 241, 241, 247, 247, 251, 251, 263, 263, 284, 284, 297, 297, 311, 311, 327, 327, 339, 339, 347, 347, 385, 385, 418, 418, 432, 432, 468, 468, 487, 487, 519, 519, 572, 572, 598, 598, 633, 633, 761, 761, 810, 810]}, "(0, 0, ζ)": {"ζ = 0": [0, 0, 0, 98, 108, 142, 149, 155, 155, 171, 172, 187, 190, 199, 200, 201, 204, 213, 215, 224, 233, 238, 247, 256, 257, 262, 275, 277, 288, 291, 294, 295, 314, 331, 334, 339, 343, 358, 363, 386, 418, 420, 457, 460, 467, 472, 480, 492, 558, 559, 565, 577, 590, 596, 597, 609, 755, 756, 800, 827], "ζ = 1/4*": [42, 46, 74, 94, 103, 147, 148, 156, 156, 166, 175, 188, 194, 194, 199, 202, 203, 205, 218, 219, 230, 237, 244, 250, 256, 265, 279, 285, 286, 288, 295, 300, 313, 327, 334, 340, 344, 351, 363, 374, 426, 428, 452, 460, 467, 472, 477, 488, 559, 560, 567, 580, 588, 591, 600, 609, 755, 756, 805, 825], "ζ = 1/2": [76, 76, 81, 81, 139, 139, 144, 144, 165, 165, 177, 177, 189, 189, 200, 200, 212, 212, 218, 218, 234, 234, 238, 238, 264, 264, 277, 277, 286, 286, 307, 307, 321, 321, 334, 334, 352, 352, 355, 355, 439, 439, 446, 446, 473, 473, 479, 479, 559, 559, 578, 578, 585, 585, 606, 606, 755, 755, 817, 817]}}, "density_of_states": {"bin_width_cm-1": 50, "percent_of_modes": [0, 4, 10, 12, 12, 12, 10, 7, 6, 7, 4, 4, 5, 0, 0, 3, 3]}, "mean_frequency_cm-1": 345, "mean_frequency_by_element_cm-1": {"Ca": 212, "Ga": 233, "Ta": 186, "O": 434}, "debye_temperature_of_the_mean_frequency_K": 661, "widest_gap_cm-1": 106, "branch_groups": [{"branches": 56, "range_cm-1": [0, 642], "kinetic_energy_percent": {"O": 57, "Ca": 21, "Ga": 11, "Ta": 11}}, {"branches": 2, "range_cm-1": [748, 768], "kinetic_energy_percent": {"O": 95}}, {"branches": 2, "range_cm-1": [799, 827], "kinetic_energy_percent": {"O": 99}}], "zero_point_energy_meV_per_atom": 64.1, "vibrational_free_energy_meV_per_atom": {"50 K": 64, "100 K": 63, "200 K": 54, "298 K": 38, "600 K": -48, "1000 K": -219}, "vibrational_entropy_J_per_K_mol_atoms": {"50 K": 0.9, "100 K": 4.2, "200 K": 12.3, "298 K": 19.4, "600 K": 34.5, "1000 K": 46.7}, "isochoric_heat_capacity_J_per_K_mol_atoms": {"50 K": 2.3, "100 K": 7.9, "200 K": 15.7, "298 K": 19.5, "600 K": 23.3, "1000 K": 24.3}, "isochoric_specific_heat_at_298_K_J_per_g_K": 0.456, "mean_on_site_force_constant_N_per_m": {"Ca": 124, "Ga": 256, "Ta": 531, "O": 208}, "rms_displacement_along_one_axis_at_298_K_Å": {"Ca": 0.082, "Ga": 0.059, "Ta": 0.053, "O": 0.077}, "rms_displacement_along_one_axis_at_0_K_Å": {"Ca": 0.048, "Ga": 0.035, "Ta": 0.026, "O": 0.055}, "rms_displacement_by_axis_at_298_K_Å": {"Ca": {"a": 0.08, "b": 0.081, "c": 0.082}, "Ga": {"a": 0.06, "b": 0.059, "c": 0.058}, "Ta": {"a": 0.054, "b": 0.053, "c": 0.053}, "O": {"a": 0.076, "b": 0.077, "c": 0.077}}}, "structure": {"cell": {"a": 5.404, "b": 5.514, "c": 9.388, "beta": 124.96}, "sites": [["Ca", "4e", 0.2383, 0.045, 0.7486], ["Ga", "2a", 0, 0, 0], ["Ta", "2d", 0.5, 0, 0.5], ["O", "4e", 0.1639, 0.2073, 0.4573], ["O", "4e", 0.2494, 0.7086, 0.4555], ["O", "4e", 0.3332, 0.023, 0.2498]], "relaxed_in": "r²SCAN", "starting_structure": "a guess, made by putting other elements into a known structure and scaling its cell"}, "ground_state": {"method": "r²SCAN", "program": "dft", "energy_above_hull_meV_per_atom": 0, "magnetic_order": "none"}, "notes_on_the_results": {"notes": ["The optical frequencies at Γ are without the shift of the longitudinal modes, which takes none above the highest.", "The zone's boundary is listed only where a wave doubles the cell. The softest mode there has 53% of its kinetic energy on Ta, 17% on O, 16% on Ca and 14% on Ga, and moves the atoms mostly along a. Ta moves furthest."]}, "run_times": {"this_property": ["r²SCAN single point, 37 runs (20 atoms, 64 k-points): 21 to 33 s each on 4 vCPUs (AMD EPYC), summing to 16 min.", "r²SCAN single point, 108 runs (40 atoms, 32 k-points): 12 to 22 s each on 16 vCPUs (AMD EPYC), summing to 32 min.", "r²SCAN DFPT permittivity and Born charges with their ground state (20 atoms, 36 k-points, further k-points of its own for the field's response): 21 s on 16 vCPUs (AMD EPYC).", "phonopy, phonon spectrum and thermal properties from given force constants (20 atoms): 15 s on 4 vCPUs (Intel Xeon).", "phonopy, phonon density of states from given force constants (20 atoms): 5 s on 4 vCPUs (Intel Xeon).", "phonopy, phonon dispersion from given force constants (20 atoms): 2 s on 4 vCPUs (Intel Xeon).", "Together these used 9.7 vCPU-hours."]}}